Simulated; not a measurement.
{"series": "Thermal ALD from MoO2(acac)2 and H2O", "what_changes": "the film or its face", "about": "These values are gathered from the members' own records, and the series may have further members that aren't given here. A pair of members is compared in the methods that have both. The methods disagree on it if two put it in opposite orders, each by more than any stated margin, and it's otherwise too close to tell if one is within that margin. Signs are counted likewise. A percentage is null where the mean size is within the margin. Agreement between methods doesn't show that they're right.", "quantities": [{"quantity": "the lowest temperature at which one dose of the precursor by itself leaves a C atom a nm² in broken ligands, in K", "methods_and_checks": ["Our own mean-field simulations of thermal ALD on one face of the film, every 25 °C from 50 to 650 °C, with rate constants from plane-wave DFT: rev-vdW-DF2's structures and vibrations, and each functional's single points. Doses are 10 Pa of the precursor for 2 s and 100 Pa of each co-reactant for 10 s. optB88-vdW is close kin to rev-vdW-DF2, and RPBE has no dispersion, which can give a molecule a false barrier to landing. The model has only the film's own surface and buries free carbon only where a quantity says so, so it can miss the decomposition that ends a real window. It assumes that by-products never return, so that an uphill cycle can run, that a dose of Si or B limits itself, and that just one layer of a compound film can react in a cycle, and mixes freely. It also assumes that H and a co-reactant's own species don't crowd the precursor's, though in DFT's layers they do. Many windows rest on that, so a note gives rev-vdW-DF2's value with shared crowding where it differs. Each cycle has its own list of steps, whose choice can change a carbon-bearing precursor's growth hundreds of times, and decide whether there is any. A full layer can jam, since a step's products need their whole size in it, which can give a false lack of growth. Growth can be very sensitive to those sizes: making one residue 7% smaller cut one cycle's a hundredfold, and giving fragments that differ only in H their own sizes, in place of one, moved some onsets by over 200 K, in several functionals alike. Growth counts as the film's where it's near its composition, the precursor doesn't go on depositing with its residues, and no one foreign solid stays favoured, with over one atom a nm² of its foreign elements on the face, through all the doses (in unlimited growth, the precursor's) of the last cycle, or of most of the last ones where they swing. One usually is after some dose, so a real film may be impure. Growth doesn't count as self-limited where a longer dose of the precursor, or of a co-reactant with Al or Zn, was found to raise the deposit steeply, to several layers. All four functionals put every checked deposition from a halide, a carbonyl or RuO4 too far uphill, by about half of its enthalpy's mean size, so a lack of growth, or etching, may be false even where they agree. This model missed our pass mark against published processes (70% of each outcome right, and temperatures within 50 K, better than guessing their median and 75% in order). So did an earlier version, whose cases guided its changes. It ran at its own doses, on flat faces, and is fitted to no case, but wasn't built blind to any. Growth counted, self-limited or not, at any temperature that the paper tried, unless one foreign solid stayed favoured. The figures are rev-vdW-DF2's. Its new cases are too few for a pass. Of 6 processes that grew the metal, it grew it in 3, but all of those are just old cases with one more dose. In 6 that grew an oxide or a nitride, it grew no metal, but nothing else either. For 7 precursors, its temperatures of decomposition were a mean 219 K from the published ones (42% of the absolute temperature; +162 K with its sign), or 120 K (23%; +40 K) if their carbon can become graphite, against 85 K for guessing their median. Many of the published ones are only upper bounds, and one is disputed. On the old cases, which are no test of the changes, it grew the metal in 19 of the 24 that did (RPBE in 4, and rev-vdW-DF2 in 2 if every adsorbate crowds every other), and wrongly in 3 of the 11 that didn't. It was off by 78 K (16%; +58 K) in 18 lowest reported temperatures of growth, against 47 K for guessing, and by 267 K (50%; +255 K) in 8 of decomposition, or 126 K (24%; +37 K) with graphite, against 86 K. Temperatures outside 50 to 650 °C count as those ends, and without graphite 9 of the 15 precursors didn't decompose below 650 °C. Most of the processes that grew the metal burn the ligands of Ru, Rh or Ir, and none confirms the model's growth from a chloride, or of a silicide or an aluminide. The model also missed our pass mark on published processes for Co, Cu, Ni, Pt, W and four nitrides, with no silicide or aluminide among them. They were listed beforehand, but the model was then changed after runs on closely related cycles, and a few weren't calculated. In rev-vdW-DF2 it grew the metal in 13 of 15 that did (7 if every adsorbate crowds every other, and 4 in RPBE), though two of those were only a Cu precursor's own decomposition. The count stayed at 13 until more of nitrogen's steps were added, which made it 14, but that came after these results had been seen, so the gain is no test. It grew the metal in just 2 of 12 more that had been set aside as poorer tests. It grew a conducting nitride in 2 of 10 that did, and only from 450 °C. Of 28 that gave an oxide, another nitride or nothing, it wrongly grew the conductor in 11 (4 with that crowding), and nothing in 14. With O₂ or O₃ as the only co-reactant, all 12 processes of Co, Cu, Ni and W really gave oxides, but it gave the metal in 7. It was off by a mean 122 K (23% of the absolute temperature; +89 K with its sign) in 11 lowest reported temperatures of growth, most of all on the nitrides, against 79 K for guessing their median. In 11 temperatures of decomposition, many only bounds and none on Cu or Ni, it was off by 264 K (51%; +264 K), or 135 K (26%; +84 K) with graphite, against 66 K. Those figures count as 650 °C the 2 that didn't grow below that, and the 7 that didn't decompose (1 with graphite)."], "members": [{"member": "Mo(110)", "note": "Perhaps lower in rev-vdW-DF2, r²SCAN+rVV10, optB88-vdW and RPBE. The precursor's carbon has no sink in the model's main runs, so any that stays shuts the face, and limits the growth by assumption. A lack of deposition by the precursor alone, or a window's upper end, is therefore no sign that it's stable. In the other limit, if its carbon can also become graphite with no barrier, which may be too easy, the precursor alone first goes on depositing at 625 °C in rev-vdW-DF2. Only bare C atoms and chains become graphite, so any other fragments can jam the face, and delay that by over 100 K. Near or below the simulated amounts of O*, DFT's layers rebuild the face or react, so their saturation is unsure, and a real face may go on reacting.", "rev-vdW-DF2": 323.0, "r²SCAN+rVV10": 323.0, "optB88-vdW": 323.0, "RPBE": 323.0}, {"member": "Mo(111)", "note": "Perhaps lower in rev-vdW-DF2, r²SCAN+rVV10, optB88-vdW and RPBE. As the precursor lands, a ligand already lets go of much of its hold on the metal, so its binding includes that, and its first barriers aren't those of the whole molecule. Whether a search finds such a form is partly chance, and can make similar precursors' binding differ by over 2 eV. The precursor's carbon has no sink in the model's main runs, so any that stays shuts the face, and limits the growth by assumption. A lack of deposition by the precursor alone, or a window's upper end, is therefore no sign that it's stable. In the other limit, if its carbon can also become graphite with no barrier, which may be too easy, the precursor alone first goes on depositing at 475 °C in rev-vdW-DF2. Only bare C atoms and chains become graphite, so any other fragments can jam the face, and delay that by over 100 K. In rev-vdW-DF2 at 175 to 650 °C the cycles leave over 1.5 units of adsorbed oxide on each nm². Its crowding is from DFT's layers, which from 5 or 6 units a nm² are two storeys of linked oxide, so a real face may go on oxidising. Those curves are unsure among O*, and any oxyhalides keep their footprints. Near or below the simulated amounts of O*, DFT's layers rebuild the face or react, so their saturation is unsure, and a real face may go on reacting.", "rev-vdW-DF2": 323.0, "r²SCAN+rVV10": 323.0, "optB88-vdW": 323.0, "RPBE": 323.0}, {"member": "Mo(321)", "note": "Perhaps lower in rev-vdW-DF2, r²SCAN+rVV10, optB88-vdW and RPBE. In the model all sites are alike, and each fragment and top has the best place that was found, so on this face every site can act as the step's edge, and the terraces have no paths of their own. As the precursor lands, a ligand already lets go of much of its hold on the metal, so its binding includes that, and its first barriers aren't those of the whole molecule. Whether a search finds such a form is partly chance, and can make similar precursors' binding differ by over 2 eV. The precursor's carbon has no sink in the model's main runs, so any that stays shuts the face, and limits the growth by assumption. A lack of deposition by the precursor alone, or a window's upper end, is therefore no sign that it's stable. In the other limit, if its carbon can also become graphite with no barrier, which may be too easy, the precursor alone first goes on depositing at 500 °C in rev-vdW-DF2. Only bare C atoms and chains become graphite, so any other fragments can jam the face, and delay that by over 100 K. Near or below the simulated amounts of C* and O*, DFT's layers rebuild the face or react, so their saturation is unsure, and a real face may go on reacting.", "rev-vdW-DF2": 323.0, "r²SCAN+rVV10": 323.0, "optB88-vdW": 323.0, "RPBE": 323.0}], "agreement": {"margin": 25.0, "all methods but RPBE": {"on_each_member's_sign": {"agree": 3, "disagree": 0}, "on_each_pair's_order": {"agree": 0, "disagree": 0, "too_close_to_tell": 3}}, "all methods": {"on_each_member's_sign": {"agree": 3, "disagree": 0}, "on_each_pair's_order": {"agree": 0, "disagree": 0, "too_close_to_tell": 3}}, "r²SCAN+rVV10 against rev-vdW-DF2": {"on_each_member's_sign": {"agree": 3, "disagree": 0}, "on_each_pair's_order": {"agree": 0, "disagree": 0, "too_close_to_tell": 3}, "mean_difference": 0.0, "mean_absolute_difference_as_percent_of_the_mean_size": 0.0, "mean_absolute_difference_in_changes_between_members_as_percent_of_their_mean_size": null}, "optB88-vdW against rev-vdW-DF2": {"on_each_member's_sign": {"agree": 3, "disagree": 0}, "on_each_pair's_order": {"agree": 0, "disagree": 0, "too_close_to_tell": 3}, "mean_difference": 0.0, "mean_absolute_difference_as_percent_of_the_mean_size": 0.0, "mean_absolute_difference_in_changes_between_members_as_percent_of_their_mean_size": null}, "RPBE against rev-vdW-DF2": {"on_each_member's_sign": {"agree": 3, "disagree": 0}, "on_each_pair's_order": {"agree": 0, "disagree": 0, "too_close_to_tell": 3}, "mean_difference": 0.0, "mean_absolute_difference_as_percent_of_the_mean_size": 0.0, "mean_absolute_difference_in_changes_between_members_as_percent_of_their_mean_size": null}}}, {"quantity": "the lowest temperature at which the precursor by itself goes on depositing if its carbon can also become graphite with no barrier, in K", "methods_and_checks": ["Our own mean-field simulations of thermal ALD on one face of the film, every 25 °C from 50 to 650 °C, with rate constants from plane-wave DFT: rev-vdW-DF2's structures and vibrations, and each functional's single points. Doses are 10 Pa of the precursor for 2 s and 100 Pa of each co-reactant for 10 s. optB88-vdW is close kin to rev-vdW-DF2, and RPBE has no dispersion, which can give a molecule a false barrier to landing. The model has only the film's own surface and buries free carbon only where a quantity says so, so it can miss the decomposition that ends a real window. It assumes that by-products never return, so that an uphill cycle can run, that a dose of Si or B limits itself, and that just one layer of a compound film can react in a cycle, and mixes freely. It also assumes that H and a co-reactant's own species don't crowd the precursor's, though in DFT's layers they do. Many windows rest on that, so a note gives rev-vdW-DF2's value with shared crowding where it differs. Each cycle has its own list of steps, whose choice can change a carbon-bearing precursor's growth hundreds of times, and decide whether there is any. A full layer can jam, since a step's products need their whole size in it, which can give a false lack of growth. Growth can be very sensitive to those sizes: making one residue 7% smaller cut one cycle's a hundredfold, and giving fragments that differ only in H their own sizes, in place of one, moved some onsets by over 200 K, in several functionals alike. Growth counts as the film's where it's near its composition, the precursor doesn't go on depositing with its residues, and no one foreign solid stays favoured, with over one atom a nm² of its foreign elements on the face, through all the doses (in unlimited growth, the precursor's) of the last cycle, or of most of the last ones where they swing. One usually is after some dose, so a real film may be impure. Growth doesn't count as self-limited where a longer dose of the precursor, or of a co-reactant with Al or Zn, was found to raise the deposit steeply, to several layers. All four functionals put every checked deposition from a halide, a carbonyl or RuO4 too far uphill, by about half of its enthalpy's mean size, so a lack of growth, or etching, may be false even where they agree. This model missed our pass mark against published processes (70% of each outcome right, and temperatures within 50 K, better than guessing their median and 75% in order). So did an earlier version, whose cases guided its changes. It ran at its own doses, on flat faces, and is fitted to no case, but wasn't built blind to any. Growth counted, self-limited or not, at any temperature that the paper tried, unless one foreign solid stayed favoured. The figures are rev-vdW-DF2's. Its new cases are too few for a pass. Of 6 processes that grew the metal, it grew it in 3, but all of those are just old cases with one more dose. In 6 that grew an oxide or a nitride, it grew no metal, but nothing else either. For 7 precursors, its temperatures of decomposition were a mean 219 K from the published ones (42% of the absolute temperature; +162 K with its sign), or 120 K (23%; +40 K) if their carbon can become graphite, against 85 K for guessing their median. Many of the published ones are only upper bounds, and one is disputed. On the old cases, which are no test of the changes, it grew the metal in 19 of the 24 that did (RPBE in 4, and rev-vdW-DF2 in 2 if every adsorbate crowds every other), and wrongly in 3 of the 11 that didn't. It was off by 78 K (16%; +58 K) in 18 lowest reported temperatures of growth, against 47 K for guessing, and by 267 K (50%; +255 K) in 8 of decomposition, or 126 K (24%; +37 K) with graphite, against 86 K. Temperatures outside 50 to 650 °C count as those ends, and without graphite 9 of the 15 precursors didn't decompose below 650 °C. Most of the processes that grew the metal burn the ligands of Ru, Rh or Ir, and none confirms the model's growth from a chloride, or of a silicide or an aluminide. The model also missed our pass mark on published processes for Co, Cu, Ni, Pt, W and four nitrides, with no silicide or aluminide among them. They were listed beforehand, but the model was then changed after runs on closely related cycles, and a few weren't calculated. In rev-vdW-DF2 it grew the metal in 13 of 15 that did (7 if every adsorbate crowds every other, and 4 in RPBE), though two of those were only a Cu precursor's own decomposition. The count stayed at 13 until more of nitrogen's steps were added, which made it 14, but that came after these results had been seen, so the gain is no test. It grew the metal in just 2 of 12 more that had been set aside as poorer tests. It grew a conducting nitride in 2 of 10 that did, and only from 450 °C. Of 28 that gave an oxide, another nitride or nothing, it wrongly grew the conductor in 11 (4 with that crowding), and nothing in 14. With O₂ or O₃ as the only co-reactant, all 12 processes of Co, Cu, Ni and W really gave oxides, but it gave the metal in 7. It was off by a mean 122 K (23% of the absolute temperature; +89 K with its sign) in 11 lowest reported temperatures of growth, most of all on the nitrides, against 79 K for guessing their median. In 11 temperatures of decomposition, many only bounds and none on Cu or Ni, it was off by 264 K (51%; +264 K), or 135 K (26%; +84 K) with graphite, against 66 K. Those figures count as 650 °C the 2 that didn't grow below that, and the 7 that didn't decompose (1 with graphite)."], "members": [{"member": "Mo(110)", "note": "No temperature can be given in r²SCAN+rVV10 and RPBE. The precursor's carbon has no sink in the model's main runs, so any that stays shuts the face, and limits the growth by assumption. A lack of deposition by the precursor alone, or a window's upper end, is therefore no sign that it's stable. In the other limit, if its carbon can also become graphite with no barrier, which may be too easy, the precursor alone first goes on depositing at 625 °C in rev-vdW-DF2. Only bare C atoms and chains become graphite, so any other fragments can jam the face, and delay that by over 100 K. Near or below the simulated amounts of O*, DFT's layers rebuild the face or react, so their saturation is unsure, and a real face may go on reacting.", "rev-vdW-DF2": 898.0, "optB88-vdW": 898.0}, {"member": "Mo(111)", "note": "As the precursor lands, a ligand already lets go of much of its hold on the metal, so its binding includes that, and its first barriers aren't those of the whole molecule. Whether a search finds such a form is partly chance, and can make similar precursors' binding differ by over 2 eV. The precursor's carbon has no sink in the model's main runs, so any that stays shuts the face, and limits the growth by assumption. A lack of deposition by the precursor alone, or a window's upper end, is therefore no sign that it's stable. In the other limit, if its carbon can also become graphite with no barrier, which may be too easy, the precursor alone first goes on depositing at 475 °C in rev-vdW-DF2. Only bare C atoms and chains become graphite, so any other fragments can jam the face, and delay that by over 100 K. In rev-vdW-DF2 at 175 to 650 °C the cycles leave over 1.5 units of adsorbed oxide on each nm². Its crowding is from DFT's layers, which from 5 or 6 units a nm² are two storeys of linked oxide, so a real face may go on oxidising. Those curves are unsure among O*, and any oxyhalides keep their footprints. Near or below the simulated amounts of O*, DFT's layers rebuild the face or react, so their saturation is unsure, and a real face may go on reacting.", "rev-vdW-DF2": 748.0, "r²SCAN+rVV10": 773.0, "optB88-vdW": 548.0, "RPBE": 623.0}, {"member": "Mo(321)", "note": "In the model all sites are alike, and each fragment and top has the best place that was found, so on this face every site can act as the step's edge, and the terraces have no paths of their own. As the precursor lands, a ligand already lets go of much of its hold on the metal, so its binding includes that, and its first barriers aren't those of the whole molecule. Whether a search finds such a form is partly chance, and can make similar precursors' binding differ by over 2 eV. The precursor's carbon has no sink in the model's main runs, so any that stays shuts the face, and limits the growth by assumption. A lack of deposition by the precursor alone, or a window's upper end, is therefore no sign that it's stable. In the other limit, if its carbon can also become graphite with no barrier, which may be too easy, the precursor alone first goes on depositing at 500 °C in rev-vdW-DF2. Only bare C atoms and chains become graphite, so any other fragments can jam the face, and delay that by over 100 K. Near or below the simulated amounts of C* and O*, DFT's layers rebuild the face or react, so their saturation is unsure, and a real face may go on reacting.", "rev-vdW-DF2": 773.0, "r²SCAN+rVV10": 823.0, "optB88-vdW": 773.0, "RPBE": 698.0}], "agreement": {"margin": 25.0, "all methods but RPBE": {"on_each_member's_sign": {"agree": 3, "disagree": 0}, "on_each_pair's_order": {"agree": 2, "disagree": 0, "too_close_to_tell": 1}}, "all methods": {"on_each_member's_sign": {"agree": 3, "disagree": 0}, "on_each_pair's_order": {"agree": 2, "disagree": 0, "too_close_to_tell": 1}}, "optB88-vdW against rev-vdW-DF2": {"on_each_member's_sign": {"agree": 3, "disagree": 0}, "on_each_pair's_order": {"agree": 2, "disagree": 0, "too_close_to_tell": 1}, "mean_difference": -66.7, "mean_absolute_difference_as_percent_of_the_mean_size": 8.3, "mean_absolute_difference_in_changes_between_members_as_percent_of_their_mean_size": 133.3}, "r²SCAN+rVV10 against rev-vdW-DF2": {"on_each_member's_sign": {"agree": 2, "disagree": 0}, "on_each_pair's_order": {"agree": 0, "disagree": 0, "too_close_to_tell": 1}, "mean_difference": 37.5, "mean_absolute_difference_as_percent_of_the_mean_size": 4.9, "mean_absolute_difference_in_changes_between_members_as_percent_of_their_mean_size": null}, "RPBE against rev-vdW-DF2": {"on_each_member's_sign": {"agree": 2, "disagree": 0}, "on_each_pair's_order": {"agree": 0, "disagree": 0, "too_close_to_tell": 1}, "mean_difference": -100.0, "mean_absolute_difference_as_percent_of_the_mean_size": 13.1, "mean_absolute_difference_in_changes_between_members_as_percent_of_their_mean_size": null}}}, {"quantity": "the width of the film's window of self-limited growth up to 400 °C, in K (25 for each temperature in it)", "methods_and_checks": ["Our own mean-field simulations of thermal ALD on one face of the film, every 25 °C from 50 to 650 °C, with rate constants from plane-wave DFT: rev-vdW-DF2's structures and vibrations, and each functional's single points. Doses are 10 Pa of the precursor for 2 s and 100 Pa of each co-reactant for 10 s. optB88-vdW is close kin to rev-vdW-DF2, and RPBE has no dispersion, which can give a molecule a false barrier to landing. The model has only the film's own surface and buries free carbon only where a quantity says so, so it can miss the decomposition that ends a real window. It assumes that by-products never return, so that an uphill cycle can run, that a dose of Si or B limits itself, and that just one layer of a compound film can react in a cycle, and mixes freely. It also assumes that H and a co-reactant's own species don't crowd the precursor's, though in DFT's layers they do. Many windows rest on that, so a note gives rev-vdW-DF2's value with shared crowding where it differs. Each cycle has its own list of steps, whose choice can change a carbon-bearing precursor's growth hundreds of times, and decide whether there is any. A full layer can jam, since a step's products need their whole size in it, which can give a false lack of growth. Growth can be very sensitive to those sizes: making one residue 7% smaller cut one cycle's a hundredfold, and giving fragments that differ only in H their own sizes, in place of one, moved some onsets by over 200 K, in several functionals alike. Growth counts as the film's where it's near its composition, the precursor doesn't go on depositing with its residues, and no one foreign solid stays favoured, with over one atom a nm² of its foreign elements on the face, through all the doses (in unlimited growth, the precursor's) of the last cycle, or of most of the last ones where they swing. One usually is after some dose, so a real film may be impure. Growth doesn't count as self-limited where a longer dose of the precursor, or of a co-reactant with Al or Zn, was found to raise the deposit steeply, to several layers. All four functionals put every checked deposition from a halide, a carbonyl or RuO4 too far uphill, by about half of its enthalpy's mean size, so a lack of growth, or etching, may be false even where they agree. This model missed our pass mark against published processes (70% of each outcome right, and temperatures within 50 K, better than guessing their median and 75% in order). So did an earlier version, whose cases guided its changes. It ran at its own doses, on flat faces, and is fitted to no case, but wasn't built blind to any. Growth counted, self-limited or not, at any temperature that the paper tried, unless one foreign solid stayed favoured. The figures are rev-vdW-DF2's. Its new cases are too few for a pass. Of 6 processes that grew the metal, it grew it in 3, but all of those are just old cases with one more dose. In 6 that grew an oxide or a nitride, it grew no metal, but nothing else either. For 7 precursors, its temperatures of decomposition were a mean 219 K from the published ones (42% of the absolute temperature; +162 K with its sign), or 120 K (23%; +40 K) if their carbon can become graphite, against 85 K for guessing their median. Many of the published ones are only upper bounds, and one is disputed. On the old cases, which are no test of the changes, it grew the metal in 19 of the 24 that did (RPBE in 4, and rev-vdW-DF2 in 2 if every adsorbate crowds every other), and wrongly in 3 of the 11 that didn't. It was off by 78 K (16%; +58 K) in 18 lowest reported temperatures of growth, against 47 K for guessing, and by 267 K (50%; +255 K) in 8 of decomposition, or 126 K (24%; +37 K) with graphite, against 86 K. Temperatures outside 50 to 650 °C count as those ends, and without graphite 9 of the 15 precursors didn't decompose below 650 °C. Most of the processes that grew the metal burn the ligands of Ru, Rh or Ir, and none confirms the model's growth from a chloride, or of a silicide or an aluminide. The model also missed our pass mark on published processes for Co, Cu, Ni, Pt, W and four nitrides, with no silicide or aluminide among them. They were listed beforehand, but the model was then changed after runs on closely related cycles, and a few weren't calculated. In rev-vdW-DF2 it grew the metal in 13 of 15 that did (7 if every adsorbate crowds every other, and 4 in RPBE), though two of those were only a Cu precursor's own decomposition. The count stayed at 13 until more of nitrogen's steps were added, which made it 14, but that came after these results had been seen, so the gain is no test. It grew the metal in just 2 of 12 more that had been set aside as poorer tests. It grew a conducting nitride in 2 of 10 that did, and only from 450 °C. Of 28 that gave an oxide, another nitride or nothing, it wrongly grew the conductor in 11 (4 with that crowding), and nothing in 14. With O₂ or O₃ as the only co-reactant, all 12 processes of Co, Cu, Ni and W really gave oxides, but it gave the metal in 7. It was off by a mean 122 K (23% of the absolute temperature; +89 K with its sign) in 11 lowest reported temperatures of growth, most of all on the nitrides, against 79 K for guessing their median. In 11 temperatures of decomposition, many only bounds and none on Cu or Ni, it was off by 264 K (51%; +264 K), or 135 K (26%; +84 K) with graphite, against 66 K. Those figures count as 650 °C the 2 that didn't grow below that, and the 7 that didn't decompose (1 with graphite)."], "members": [{"member": "Mo(110)", "note": "The precursor's carbon has no sink in the model's main runs, so any that stays shuts the face, and limits the growth by assumption. A lack of deposition by the precursor alone, or a window's upper end, is therefore no sign that it's stable. In the other limit, if its carbon can also become graphite with no barrier, which may be too easy, the precursor alone first goes on depositing at 625 °C in rev-vdW-DF2. Only bare C atoms and chains become graphite, so any other fragments can jam the face, and delay that by over 100 K. Near or below the simulated amounts of O*, DFT's layers rebuild the face or react, so their saturation is unsure, and a real face may go on reacting.", "rev-vdW-DF2": 0.0, "r²SCAN+rVV10": 0.0, "optB88-vdW": 0.0, "RPBE": 0.0}, {"member": "Mo(111)", "note": "As the precursor lands, a ligand already lets go of much of its hold on the metal, so its binding includes that, and its first barriers aren't those of the whole molecule. Whether a search finds such a form is partly chance, and can make similar precursors' binding differ by over 2 eV. The precursor's carbon has no sink in the model's main runs, so any that stays shuts the face, and limits the growth by assumption. A lack of deposition by the precursor alone, or a window's upper end, is therefore no sign that it's stable. In the other limit, if its carbon can also become graphite with no barrier, which may be too easy, the precursor alone first goes on depositing at 475 °C in rev-vdW-DF2. Only bare C atoms and chains become graphite, so any other fragments can jam the face, and delay that by over 100 K. MoO3 leaves as fast as its vapour pressure in the model allows at 625 to 650 °C in rev-vdW-DF2; 300 to 350 °C in RPBE. That rate is an upper bound, and the pressure can be several powers of ten off, so any etching, onset or end of growth there is unsure. Up to 400 °C the film is etched as MoO3 in only some functionals (325 to 400 °C in RPBE), so that may be their error. At 325 °C that gas's vapour pressure is about 1e-17 Pa in rev-vdW-DF2, 1e-21 Pa in r²SCAN+rVV10, 1e-19 Pa in optB88-vdW and 1e-6 Pa in RPBE. In rev-vdW-DF2 at 175 to 650 °C the cycles leave over 1.5 units of adsorbed oxide on each nm². Its crowding is from DFT's layers, which from 5 or 6 units a nm² are two storeys of linked oxide, so a real face may go on oxidising. Those curves are unsure among O*, and any oxyhalides keep their footprints. Near or below the simulated amounts of O*, DFT's layers rebuild the face or react, so their saturation is unsure, and a real face may go on reacting.", "rev-vdW-DF2": 0.0, "r²SCAN+rVV10": 0.0, "optB88-vdW": 0.0, "RPBE": 0.0}, {"member": "Mo(321)", "note": "In the model all sites are alike, and each fragment and top has the best place that was found, so on this face every site can act as the step's edge, and the terraces have no paths of their own. As the precursor lands, a ligand already lets go of much of its hold on the metal, so its binding includes that, and its first barriers aren't those of the whole molecule. Whether a search finds such a form is partly chance, and can make similar precursors' binding differ by over 2 eV. The precursor's carbon has no sink in the model's main runs, so any that stays shuts the face, and limits the growth by assumption. A lack of deposition by the precursor alone, or a window's upper end, is therefore no sign that it's stable. In the other limit, if its carbon can also become graphite with no barrier, which may be too easy, the precursor alone first goes on depositing at 500 °C in rev-vdW-DF2. Only bare C atoms and chains become graphite, so any other fragments can jam the face, and delay that by over 100 K. Near or below the simulated amounts of C* and O*, DFT's layers rebuild the face or react, so their saturation is unsure, and a real face may go on reacting.", "rev-vdW-DF2": 0.0, "r²SCAN+rVV10": 0.0, "optB88-vdW": 0.0, "RPBE": 0.0}], "agreement": {"margin": 25.0, "all methods but RPBE": {"on_each_member's_sign": {"agree": 0, "disagree": 0, "too_close_to_tell": 3}, "on_each_pair's_order": {"agree": 0, "disagree": 0, "too_close_to_tell": 3}}, "all methods": {"on_each_member's_sign": {"agree": 0, "disagree": 0, "too_close_to_tell": 3}, "on_each_pair's_order": {"agree": 0, "disagree": 0, "too_close_to_tell": 3}}, "r²SCAN+rVV10 against rev-vdW-DF2": {"on_each_member's_sign": {"agree": 0, "disagree": 0, "too_close_to_tell": 3}, "on_each_pair's_order": {"agree": 0, "disagree": 0, "too_close_to_tell": 3}, "mean_difference": 0.0, "mean_absolute_difference_as_percent_of_the_mean_size": null, "mean_absolute_difference_in_changes_between_members_as_percent_of_their_mean_size": null}, "optB88-vdW against rev-vdW-DF2": {"on_each_member's_sign": {"agree": 0, "disagree": 0, "too_close_to_tell": 3}, "on_each_pair's_order": {"agree": 0, "disagree": 0, "too_close_to_tell": 3}, "mean_difference": 0.0, "mean_absolute_difference_as_percent_of_the_mean_size": null, "mean_absolute_difference_in_changes_between_members_as_percent_of_their_mean_size": null}, "RPBE against rev-vdW-DF2": {"on_each_member's_sign": {"agree": 0, "disagree": 0, "too_close_to_tell": 3}, "on_each_pair's_order": {"agree": 0, "disagree": 0, "too_close_to_tell": 3}, "mean_difference": 0.0, "mean_absolute_difference_as_percent_of_the_mean_size": null, "mean_absolute_difference_in_changes_between_members_as_percent_of_their_mean_size": null}}}]}